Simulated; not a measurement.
{"title": "Electromigration barriers: the Si antisite with a vacancy in Ni2Si", "crystal": {"formula": "Ni2Si", "structure": "δ phase", "space group": "Pnma (62)", "r²SCAN conventional cell's edges in Å, and its angles": [4.932, 3.698, 7.009, 90.0, 90.0, 90.0]}, "method": "Plane-wave PAW DFT in our DFT code, in a periodic cell of 144 sites, at the perfect crystal's lattice at 0 K, with no spin–orbit coupling or zero-point energy. The learned potential PET-MAD proposed the starting structures, and gives none of the values. Structures and vibrations are r²SCAN's, without spin, with 0.25 eV of Gaussian smearing and k-points about 0.26 Å⁻¹ apart. Energies are single points on an interpolated mesh that is three times as fine, extrapolated from 0.15 eV of smearing to none, each with a search for lower electronic and magnetic states at 0.32 Å⁻¹. PBEsol and RPBE take those structures, scaled to their own volumes of the crystal. The smooth cutoff's middle is 480 eV in r²SCAN and 360 eV in the others. Each energy is corrected to zero pressure, by r²SCAN's stress and bulk modulus. The vibrations of form 2, form 3, form 4, form 5, form 6, form 7, form 8, the saddle of hop 10, the saddle of hop 13, the saddle of hop 15, the saddle of hop 16, the saddle of hop 17, the saddle of hop 18, the saddle of hop 20 and the saddle of hop 23 were run separately, in 406 minutes on an H100, and aren't among its listed runs.", "lab_check": "This method missed its lab check. The main method differed from the measured values of 12 energies of vacancies' formation and migration by 12% on average; 5 elements' activation energies of self-diffusion by 3% on average; 5 elements' diffusion coefficients at high temperatures by a factor of 6.9 on average (all too low); 7 tracers' activation energies in compounds by 27% on average (5 too high); and 4 tracers' diffusion coefficients in compounds by a factor of 110 on average (all too low). Those are in Al, Co, Cu, Mo, MoSi2, Ni2Si, Ni3Al, NiAl, TiAl and W, and we found no firm value for Ru, Rh or Ir. Only the compounds' tracers were outside our limits. Compounds were taken as exactly stoichiometric, though a slight excess of one element can move their energies by more than these misses.", "our_tests": "In r²SCAN, in five or six crystals of high symmetry, cells of over twice the size moved 24 single defects' formation energies by 2% on average (0.13 eV at most), and 10 vacancies' barriers by 2% (0.08 eV). One of those cells' 9 searches for an interstitial missed its lowest form, by 0.2 eV. Denser k-points moved such energies by under 1% on average, and prefactors by up to threefold. A second search, on another potential, repeated 20 of 20 defects' barriers, and VASP's single points differed on 13 by under 1% on average (0.04 eV at most). A search can still miss a lower form or route. ", "about": "As this defect travels it carries 2 Ni atoms the other way and 1 Si atom with it. A migration barrier is the highest saddle of the lowest route found on which the defect advances without end, over the lowest form that has the same atoms, which needn't lie on that route. How much it carries depends on its number too, so the activation energy adds its formation energy, with atoms taken from or given to the bulk. That is an effective energy at 300 °C, with the chemical potentials that the bulk's single defects set at the exact composition. Rates are from classical harmonic transition-state theory, with the forms in equilibrium with each other, and are poor for barriers under about 0.15 eV. All methods use r²SCAN's vibrations of all the free atoms, in which any mode under 1.0 THz counts as that, but for a saddle's unstable one. Diffusion is that of a walk on the listed hops. A hop with no prefactor of its own takes that of r²SCAN's limiting one, and a form with no vibrations of its own takes the entropy of r²SCAN's lowest. The walk's count of parallel paths can be threefold off. The temperatures stand for a working chip, an accelerated test and the hottest step in making its wiring, at zero pressure. The current's force isn't calculated here. Lengths are in Å, volumes in Å³, charges in e and moments in μB. Bader charges are rough, and are left out where the program found their basins unstable.", "search": {"about": "The potential tried hops of near atoms of either element into an empty site, and of two in a chain where one alone fell back. The defect had to stay within about 5 Å across, with at most three further misplaced atoms or empty sites. It sought no saddle over 7 eV. r²SCAN screened the likely hops by single points, and refined the lowest routes by climbing-image elastic bands.", "on the potential": {"forms": 398, "elastic bands": 501}, "in r²SCAN": {"single points": 62, "relaxations": 22, "elastic bands": 23}}, "effective formation energy of its lowest form, eV": {"r²SCAN": 3.07, "PBEsol": 2.96, "RPBE": 2.8, "spread": "0.27 eV, or 9% of their mean size"}, "binding energy of form 1 against its parts far apart (Ni vacancy and Si on Ni's site), in eV, positive if bound": {"r²SCAN": 0.27, "PBEsol": 0.28, "RPBE": 0.25}, "supercell": [[9.8632, 0.0, 7.0088], [9.8632, 0.0, -7.0088], [0.0, 11.0927, -7.0088]], "perfect crystal, in r²SCAN": {"Si": {"mean Bader charge": 0.57, "mean Bader volume": 10.3}, "Ni": {"mean Bader charge": -0.28, "mean Bader volume": 10.85}}, "forms, with energies over each method's lowest": [{"form": 1, "energy, eV": {"r²SCAN": 0.0, "PBEsol": 0.0, "RPBE": 0.0}, "in r²SCAN": {"parts": [{"part": "Ni vacancy", "site's multiplicity and symmetry": "4, .m.", "neighbours": {"Si": "1 at 1.89, 1 at 2.11, 2 at 2.16, 1 at 2.67", "Ni": "1 at 2.37, 2 at 2.59, 1 at 2.63, 2 at 2.65, 2 at 2.68"}, "neighbours in the perfect cell": {"Si": "4 at 2.30, 1 at 2.69", "Ni": "2 at 2.54, 1 at 2.56, 1 at 2.61, 2 at 2.64, 2 at 2.69"}, "neighbours' mean Bader charges": {"Si": 0.54, "Ni": -0.32}}, {"part": "Si on Ni's site", "site's multiplicity and symmetry": "4, .m.", "neighbours": {"Ni": "1 at 2.32, 1 at 2.39, 3 at 2.41, 2 at 2.50, 1 at 2.84", "Si": "2 at 2.48, 2 at 2.58"}, "Bader charge": 0.36, "Bader volume": 10.9}], "the parts' distances from each other, from an antisite's lattice site": [4.57], "structure": {"elements, in order": "Si49Ni94", "positions": [[3.9438, 0.9244, 0.7305], [11.0206, 2.7712, -0.7976], [11.3437, 0.9244, -4.3167], [13.2441, 2.8615, -2.7928], [8.8033, 0.9244, 0.8203], [15.8229, 2.8233, -0.7304], [6.3499, 0.9245, 2.6931], [18.2825, 2.7547, -2.6661], [8.8162, 4.6138, 0.8081], [5.9755, 6.4727, -7.8161], [16.2282, 4.6208, -4.3009], [8.4343, 6.4659, -9.7018], [8.8161, 8.3277, -6.2007], [15.823, 10.118, -7.7389], [6.3649, 8.3207, -4.3008], [8.4193, 10.1868, -2.6661], [13.7237, 0.9245, 1.2074], [10.9217, 2.7661, -7.8197], [11.3075, 0.9244, 2.7026], [3.5063, 2.6856, -2.8196], [13.7755, 4.6204, -6.24], [10.8815, 6.4778, -0.8082], [11.2924, 4.6339, -4.3202], [13.3665, 6.5006, -2.7132], [13.7581, 4.5983, 0.7724], [10.8814, 6.4637, -7.8169], [11.265, 4.6207, 2.69], [3.5033, 6.441, -2.7132], [13.7581, 8.3433, -6.2363], [10.9219, 10.1754, -0.8109], [11.2649, 8.3209, -4.3187], [13.3696, 10.256, -2.8197], [3.9124, 8.3212, -6.2399], [11.0208, 10.1703, -7.8064], [1.4291, 8.3076, -4.3202], [13.2442, 10.08, -9.8015], [8.7906, 0.9244, -6.1608], [5.9272, 2.7644, -0.7967], [6.175, 0.9244, -4.2434], [8.4739, 2.7642, -2.6724], [8.8296, 4.6177, -6.1875], [5.9755, 6.4688, -0.8072], [6.3845, 4.6208, -4.2909], [8.4344, 6.4757, -2.693], [8.8298, 8.3238, 0.8213], [5.927, 10.1772, -7.8053], [16.2478, 8.3208, -4.2908], [8.4739, 10.1773, -9.6811], [14.5631, 0.9246, -1.7039], [10.0716, 2.7726, -5.5718], [12.1975, 0.9245, -2.0222], [12.5332, 2.7937, -5.0269], [13.8937, 0.9244, -3.9225], [10.7599, 2.7713, -3.0853], [1.6507, 0.9244, 0.4146], [13.3823, 2.6006, -0.4323], [9.6311, 0.9244, 5.5996], [5.1356, 2.7649, 1.4547], [16.9542, 0.9245, -1.986], [7.5997, 2.7642, 2.0848], [9.0101, 0.9244, 3.1086], [15.5838, 2.7632, -3.0578], [6.5264, 0.9245, 0.4028], [8.2124, 2.7685, -7.3908], [9.651, 4.5999, -8.4438], [14.9974, 6.4799, -5.57], [17.0423, 4.6148, -2.0563], [17.4758, 6.4642, -4.9404], [9.0008, 4.6039, 3.0987], [15.6428, 6.4754, -3.0894], [6.5401, 4.6186, 0.4223], [8.2553, 6.4747, -7.4216], [9.6511, 8.3417, -1.4351], [5.1356, 10.1767, -5.5539], [7.1791, 8.3267, -2.0562], [7.5996, 10.1774, -4.9238], [9.0008, 8.3377, -3.91], [5.7208, 10.1783, -3.0577], [6.54, 8.3229, -6.5864], [18.0756, 10.1731, -7.3907], [4.6963, 0.9244, -1.6338], [10.0645, 2.7684, 1.409], [2.2294, 0.9245, -2.064], [12.5255, 2.8007, 2.0156], [10.6924, 2.7605, 3.9032], [11.5361, 0.9244, 0.4399], [3.3579, 2.761, -0.4837], [14.5754, 4.6294, -1.4534], [10.066, 6.4668, -5.5632], [12.1126, 4.6776, -2.0575], [12.5285, 6.4847, -4.9592], [13.9559, 4.6581, -3.9505], [10.6913, 6.4894, -3.0929], [11.5002, 4.6204, -6.6083], [13.1633, 6.471, -0.4276], [4.7318, 4.6441, -1.4678], [10.0661, 6.4747, 1.4455], [2.2648, 4.5806, -2.0853], [2.6654, 6.4569, -4.9592], [4.0935, 4.6065, -3.9406], [10.6912, 6.452, -10.1017], [11.4947, 4.6342, 0.4147], [13.1632, 6.4706, -7.4364], [4.7318, 8.2974, -8.4766], [10.0644, 10.1731, -5.5998], [12.128, 8.361, -2.0854], [12.5255, 10.1407, -4.9936], [13.9568, 8.3351, -3.9406], [10.6924, 10.1812, -3.1056], [11.4946, 8.3073, -6.5941], [3.358, 10.1805, -7.4924], [14.5753, 8.3123, -8.4621], [10.0716, 10.169, -12.5806], [12.1124, 8.2638, -9.0663], [2.6701, 10.1477, -5.0269], [4.0927, 8.2835, -3.9505], [10.7599, 10.1703, -10.0941], [11.5003, 8.3212, 0.4005], [13.3824, 10.3411, -7.4413], [9.6856, 0.9243, -1.386], [15.0093, 2.7739, 1.5118], [7.1948, 0.9244, -2.0811], [7.6073, 2.728, -4.8839], [9.099, 0.9244, -3.8915], [5.7822, 2.8088, -3.0539], [16.3798, 0.9244, 0.4831], [8.1943, 2.7614, -0.4103], [9.6678, 4.5812, -1.4162], [5.1343, 6.4615, -5.5699], [7.2112, 4.6343, -2.036], [7.6125, 6.4774, -4.9404], [9.0279, 4.6164, -3.9042], [5.7796, 6.4661, -3.0893], [6.5709, 4.6554, -6.5687], [8.2553, 6.4667, -0.4128], [9.6677, 8.3604, -8.4249], [15.0092, 10.1678, -5.4968], [7.2112, 8.3072, -9.0446], [17.4706, 10.2135, -4.8839], [9.0279, 8.3252, -10.9129], [5.7824, 10.1327, -10.0625], [16.4342, 8.286, -6.5685], [8.194, 10.1802, -7.419]]}}}, {"form": 2, "energy, eV": {"r²SCAN": 0.02, "PBEsol": 0.06, "RPBE": 0.04}, "in r²SCAN": {"parts": [{"part": "Ni vacancy", "site's multiplicity and symmetry": "4, .m."}, {"part": "Si on Ni's site", "site's multiplicity and symmetry": "4, .m."}], "the parts' distances from each other, from an antisite's lattice site": [2.61], "its vibrations' entropy over form 1's, with thermal expansion, in k": -0.2, "its share of these defects at 300 °C": 0.21}}, {"form": 3, "energy, eV": {"r²SCAN": 0.11, "PBEsol": 0.1, "RPBE": 0.11}, "in r²SCAN": {"parts": [{"part": "Ni vacancy", "site's multiplicity and symmetry": "4, .m."}, {"part": "Si on Ni's site", "site's multiplicity and symmetry": "4, .m."}], "the parts' distances from each other, from an antisite's lattice site": [4.5], "its vibrations' entropy over form 1's, with thermal expansion, in k": 0.5, "its share of these defects at 300 °C": 0.15}}, {"form": 4, "energy, eV": {"r²SCAN": 0.12, "PBEsol": 0.12, "RPBE": 0.11}, "in r²SCAN": {"parts": [{"part": "Ni vacancy", "site's multiplicity and symmetry": "4, .m."}, {"part": "Si on Ni's site", "site's multiplicity and symmetry": "4, .m."}], "the parts' distances from each other, from an antisite's lattice site": [4.53], "its vibrations' entropy over form 1's, with thermal expansion, in k": 0.8, "its share of these defects at 300 °C": 0.15}}, {"form": 5, "energy, eV": {"r²SCAN": 0.15, "PBEsol": 0.19, "RPBE": 0.13}, "in r²SCAN": {"parts": [{"part": "Ni vacancy", "site's multiplicity and symmetry": "4, .m."}, {"part": "Si on Ni's site", "site's multiplicity and symmetry": "4, .m."}], "the parts' distances from each other, from an antisite's lattice site": [2.56], "its vibrations' entropy over form 1's, with thermal expansion, in k": 0.1, "its share of these defects at 300 °C": 0.02}}, {"form": 6, "energy, eV": {"r²SCAN": 0.16, "PBEsol": 0.23, "RPBE": 0.15}, "in r²SCAN": {"parts": [{"part": "Ni vacancy", "site's multiplicity and symmetry": "4, .m."}, {"part": "Si on Ni's site", "site's multiplicity and symmetry": "4, .m."}], "the parts' distances from each other, from an antisite's lattice site": [4.49], "its vibrations' entropy over form 1's, with thermal expansion, in k": -0.1, "its share of these defects at 300 °C": 0.03}}, {"form": 7, "energy, eV": {"r²SCAN": 0.16, "PBEsol": 0.22, "RPBE": 0.13}, "in r²SCAN": {"parts": [{"part": "Ni vacancy", "site's multiplicity and symmetry": "4, .m."}, {"part": "Si on Ni's site", "site's multiplicity and symmetry": "4, .m."}], "the parts' distances from each other, from an antisite's lattice site": [2.54], "its vibrations' entropy over form 1's, with thermal expansion, in k": -0.1, "its share of these defects at 300 °C": 0.01}}, {"form": 8, "energy, eV": {"r²SCAN": 0.19, "PBEsol": 0.22, "RPBE": 0.18}, "in r²SCAN": {"parts": [{"part": "Ni vacancy", "site's multiplicity and symmetry": "4, .m."}, {"part": "Si on Ni's site", "site's multiplicity and symmetry": "4, .m."}], "the parts' distances from each other, from an antisite's lattice site": [2.69], "its vibrations' entropy over form 1's, with thermal expansion, in k": 0.3, "its share of these defects at 300 °C": 0.02}}, {"form": 9, "energy, eV": {"r²SCAN": 0.22, "PBEsol": 0.29, "RPBE": 0.18}, "in r²SCAN": {"parts": [{"part": "Ni vacancy", "site's multiplicity and symmetry": "4, .m."}, {"part": "Si on Ni's site", "site's multiplicity and symmetry": "4, .m."}], "the parts' distances from each other, from an antisite's lattice site": [2.54]}}, {"form": 10, "energy, eV": {"r²SCAN": 0.23, "PBEsol": 0.3, "RPBE": 0.21}, "in r²SCAN": {"parts": [{"part": "Ni vacancy", "site's multiplicity and symmetry": "4, .m."}, {"part": "Si on Ni's site", "site's multiplicity and symmetry": "4, .m."}], "the parts' distances from each other, from an antisite's lattice site": [4.46]}}, {"form": 11, "energy, eV": {"r²SCAN": 0.26, "PBEsol": 0.26, "RPBE": 0.25}, "in r²SCAN": {"parts": [{"part": "Ni vacancy", "site's multiplicity and symmetry": "4, .m."}, {"part": "Si on Ni's site", "site's multiplicity and symmetry": "4, .m."}], "the parts' distances from each other, from an antisite's lattice site": [4.6]}}, {"form": 12, "energy, eV": {"r²SCAN": 0.26, "PBEsol": 0.34, "RPBE": 0.25}, "in r²SCAN": {"parts": [{"part": "Ni vacancy", "site's multiplicity and symmetry": "4, .m."}, {"part": "Si on Ni's site", "site's multiplicity and symmetry": "4, .m."}], "the parts' distances from each other, from an antisite's lattice site": [3.7]}}, {"form": 13, "energy, eV": {"r²SCAN": 0.27, "PBEsol": 0.3, "RPBE": 0.25}, "in r²SCAN": {"parts": [{"part": "Ni vacancy", "site's multiplicity and symmetry": "4, .m."}, {"part": "Si on Ni's site", "site's multiplicity and symmetry": "4, .m."}], "the parts' distances from each other, from an antisite's lattice site": [2.54]}}, {"form": 14, "energy, eV": {"r²SCAN": 0.35, "PBEsol": 0.42, "RPBE": 0.33}, "in r²SCAN": {"parts": [{"part": "Ni vacancy", "site's multiplicity and symmetry": "4, .m."}, {"part": "Si on Ni's site", "site's multiplicity and symmetry": "4, .m."}], "the parts' distances from each other, from an antisite's lattice site": [3.45]}}, {"form": 15, "energy, eV": {"r²SCAN": 0.38, "PBEsol": 0.49, "RPBE": 0.32}, "in r²SCAN": {"parts": [{"part": "Ni vacancy", "site's multiplicity and symmetry": "4, .m."}, {"part": "Si on Ni's site", "site's multiplicity and symmetry": "4, .m."}], "the parts' distances from each other, from an antisite's lattice site": [2.69]}}, {"form": 16, "energy, eV": {"r²SCAN": 0.4, "PBEsol": 0.45, "RPBE": 0.36}, "in r²SCAN": {"parts": [{"part": "Ni vacancy", "site's multiplicity and symmetry": "4, .m."}, {"part": "Si on Ni's site", "site's multiplicity and symmetry": "4, .m."}], "the parts' distances from each other, from an antisite's lattice site": [3.7]}}, {"form": 17, "energy, eV": {"r²SCAN": 0.41, "PBEsol": 0.48, "RPBE": 0.36}, "in r²SCAN": {"parts": [{"part": "Ni vacancy", "site's multiplicity and symmetry": "4, .m."}, {"part": "Si on Ni's site", "site's multiplicity and symmetry": "4, .m."}], "the parts' distances from each other, from an antisite's lattice site": [2.64]}}, {"form": 18, "energy, eV": {"r²SCAN": 0.42, "PBEsol": 0.56, "RPBE": 0.36}, "in r²SCAN": {"parts": [{"part": "Ni vacancy", "site's multiplicity and symmetry": "4, .m."}, {"part": "Si on Ni's site", "site's multiplicity and symmetry": "4, .m."}], "the parts' distances from each other, from an antisite's lattice site": [2.54]}}, {"form": 19, "energy, eV": {"r²SCAN": 0.42, "PBEsol": 0.52, "RPBE": 0.36}, "in r²SCAN": {"parts": [{"part": "Ni vacancy", "site's multiplicity and symmetry": "4, .m."}, {"part": "Si on Ni's site", "site's multiplicity and symmetry": "4, .m."}], "the parts' distances from each other, from an antisite's lattice site": [2.56]}}, {"form": 20, "energy, eV": {"r²SCAN": 0.49, "PBEsol": 0.55, "RPBE": 0.45}, "in r²SCAN": {"parts": [{"part": "Ni vacancy", "site's multiplicity and symmetry": "4, .m."}, {"part": "Si on Ni's site", "site's multiplicity and symmetry": "4, .m."}], "the parts' distances from each other, from an antisite's lattice site": [3.63]}}, {"form": 21, "energy, eV": {"r²SCAN": 0.98, "PBEsol": 0.94, "RPBE": 0.79}, "in r²SCAN": {"parts": ["Si vacancy", {"part": "Si on Ni's site", "site's multiplicity and symmetry": "4, .m."}, {"part": "Si on Ni's site", "site's multiplicity and symmetry": "4, .m."}], "the parts' distances from each other, from an antisite's lattice site": [2.29, 2.29, 3.7]}}, {"form": 22, "energy, eV": {"r²SCAN": 1.3, "PBEsol": 1.27, "RPBE": 1.14}, "in r²SCAN": {"parts": ["Si vacancy", {"part": "Si on Ni's site", "site's multiplicity and symmetry": "4, .m."}, {"part": "Si on Ni's site", "site's multiplicity and symmetry": "4, .m."}], "the parts' distances from each other, from an antisite's lattice site": [2.32, 2.32, 3.7]}}], "hops, with energies likewise": [{"hop": 1, "from form": 9, "to form": 7, "moves": ["Si goes 2.22 Å along about ⟨100⟩, from Ni's site to Ni's site"], "saddle, eV": {"r²SCAN": 0.76, "PBEsol": 0.76, "RPBE": 0.58}}, {"hop": 2, "from form": 19, "to form": 5, "moves": ["Si goes 1.9 Å along about ⟨102⟩, from Ni's site to Ni's site"], "saddle, eV": {"r²SCAN": 0.81, "PBEsol": 0.83, "RPBE": 0.65}}, {"hop": 3, "from form": 2, "to form": 7, "moves": ["Ni goes 2.1 Å along about ⟨10-2⟩, from Ni's site to Ni's site"], "saddle, eV": {"r²SCAN": 0.9, "PBEsol": 0.91, "RPBE": 0.75}}, {"hop": 4, "from form": 16, "to form": 21, "moves": ["Si goes 1.52 Å, from Si's site to Ni's site"], "saddle, eV": {"r²SCAN": 0.99, "PBEsol": 0.93, "RPBE": 0.8}}, {"hop": 5, "from form": 7, "to form": 8, "moves": ["Ni goes 2.47 Å, from Ni's site to Ni's site"], "saddle, eV": {"r²SCAN": 1.07, "PBEsol": 1.15, "RPBE": 0.87}}, {"hop": 6, "from form": 15, "to form": 17, "moves": ["Ni goes 2.12 Å along about ⟨102⟩, from Ni's site to Ni's site"], "saddle, eV": {"r²SCAN": 1.07, "PBEsol": 1.13, "RPBE": 0.89}}, {"hop": 7, "from form": 14, "to form": 2, "moves": ["Ni goes 2.48 Å, from Ni's site to Ni's site"], "saddle, eV": {"r²SCAN": 1.16, "PBEsol": 1.23, "RPBE": 0.99}}, {"hop": 8, "from form": 5, "to form": 10, "moves": ["Ni goes 2.56 Å, from Ni's site to Ni's site"], "saddle, eV": {"r²SCAN": 1.17, "PBEsol": 1.23, "RPBE": 0.95}}, {"hop": 9, "from form": 9, "to form": 11, "moves": ["Ni goes 2.58 Å, from Ni's site to Ni's site"], "saddle, eV": {"r²SCAN": 1.26, "PBEsol": 1.29, "RPBE": 1.03}}, {"hop": 10, "from form": 18, "to form": 15, "moves": ["Ni goes 2.3 Å, from Ni's site to Ni's site"], "saddle, eV": {"r²SCAN": 1.24, "PBEsol": 1.32, "RPBE": 1.03}, "r²SCAN Vineyard prefactor from form 1, THz": 0.3}, {"hop": 11, "from form": 3, "to form": 12, "moves": ["Ni goes 2.36 Å along about ⟨102⟩, from Ni's site to Ni's site"], "saddle, eV": {"r²SCAN": 1.24, "PBEsol": 1.24, "RPBE": 1.07}}, {"hop": 12, "from form": 12, "to form": 13, "moves": ["Ni goes 2.46 Å, from Ni's site to Ni's site"], "saddle, eV": {"r²SCAN": 1.28, "PBEsol": 1.33, "RPBE": 1.08}}, {"hop": 13, "from form": 15, "to form": 20, "moves": ["Ni goes 2.45 Å, from Ni's site to Ni's site"], "saddle, eV": {"r²SCAN": 1.3, "PBEsol": 1.39, "RPBE": 1.1}, "r²SCAN Vineyard prefactor from form 1, THz": 3.4}, {"hop": 14, "from form": 16, "to form": 18, "moves": ["Ni goes 2.56 Å, from Ni's site to Ni's site"], "saddle, eV": {"r²SCAN": 1.33, "PBEsol": 1.46, "RPBE": 1.11}, "r²SCAN Vineyard prefactor from form 1, THz": 0.66}, {"hop": 15, "from form": 10, "to form": 3, "moves": ["Ni goes 2.6 Å, from Ni's site to Ni's site"], "saddle, eV": {"r²SCAN": 1.33, "PBEsol": 1.41, "RPBE": 1.12}, "r²SCAN Vineyard prefactor from form 1, THz": 2.4}, {"hop": 16, "from form": 6, "to form": 12, "moves": ["Ni goes 2.41 Å, from Ni's site to Ni's site"], "saddle, eV": {"r²SCAN": 1.4, "PBEsol": 1.42, "RPBE": 1.21}, "r²SCAN Vineyard prefactor from form 1, THz": 2.6}, {"hop": 17, "from form": 12, "to form": 22, "moves": ["Si goes 1.91 Å, from Si's site to Ni's site"], "saddle, eV": {"r²SCAN": 1.38, "PBEsol": 1.31, "RPBE": 1.16}, "r²SCAN Vineyard prefactor from form 1, THz": 13.0}, {"hop": 18, "from form": 11, "to form": 6, "moves": ["Ni goes 2.54 Å, from Ni's site to Ni's site"], "saddle, eV": {"r²SCAN": 1.42, "PBEsol": 1.48, "RPBE": 1.2}, "r²SCAN Vineyard prefactor from form 1, THz": 4.1}, {"hop": 19, "from form": 8, "to form": 12, "moves": ["Ni goes 2.62 Å along about ⟨-121⟩, from Ni's site to Ni's site"], "saddle, eV": {"r²SCAN": 1.44, "PBEsol": 1.45, "RPBE": 1.28}, "r²SCAN Vineyard prefactor from form 1, THz": 3.5}, {"hop": 20, "from form": 13, "to form": 9, "moves": ["Ni goes 2.54 Å along about ⟨121⟩, from Ni's site to Ni's site"], "saddle, eV": {"r²SCAN": 1.44, "PBEsol": 1.48, "RPBE": 1.24}, "r²SCAN Vineyard prefactor from form 1, THz": 2.3}, {"hop": 21, "from form": 8, "to form": 15, "moves": ["Si goes 2.52 Å, from Ni's site to Ni's site"], "saddle, eV": {"r²SCAN": 1.45, "PBEsol": 1.45, "RPBE": 1.25}, "r²SCAN Vineyard prefactor from form 1, THz": 7.3}, {"hop": 22, "from form": 17, "to form": 19, "moves": ["Ni goes 2.55 Å along about ⟨12-1⟩, from Ni's site to Ni's site"], "saddle, eV": {"r²SCAN": 1.45, "PBEsol": 1.52, "RPBE": 1.25}, "r²SCAN Vineyard prefactor from form 1, THz": 2.1}, {"hop": 23, "from form": 13, "to form": 14, "moves": ["Ni goes 2.55 Å, from Ni's site to Ni's site"], "saddle, eV": {"r²SCAN": 1.45, "PBEsol": 1.58, "RPBE": 1.25}, "r²SCAN Vineyard prefactor from form 1, THz": 0.48}], "directions": {"along a": {"the hops in one period of r²SCAN's route, each in some orientation and sense": [19, 16, 18, 9, 1, 5, 19, 16, 18, 9, 1, 5], "limiting hop": {"r²SCAN": 19, "PBEsol": 18, "RPBE": 23}, "migration barrier, eV": {"r²SCAN": 1.44, "PBEsol": 1.48, "RPBE": 1.25, "spread": "0.22 eV, or 16% of their mean size"}, "form 1 isn't on this route, whose barrier from its own lowest form is, in eV": {"r²SCAN": 1.28, "PBEsol": 1.25, "RPBE": 1.14}, "activation energy, with its formation, eV": {"r²SCAN": 4.51, "PBEsol": 4.43, "RPBE": 4.05, "spread": "0.46 eV, or 11% of their mean size"}, "r²SCAN migration volume": 3.9, "rates": {"r²SCAN unstable mode, i THz": 3.3, "r²SCAN Vineyard prefactor from form 1, in the fixed cell, THz": 3.5, "prefactor with thermal expansion, as used, THz": 36.0, "prefactor in a method with another limiting hop or lowest form, from r²SCAN's vibrations of those, with thermal expansion, as used, THz": {"PBEsol": 42.0, "RPBE": 19.0}, "log10 of the passages over one such saddle each way, per second, over the number of defects in the lowest form": {"100 °C": {"r²SCAN": -5.9, "PBEsol": -6.3, "RPBE": -3.7, "spread": 2.6}, "300 °C": {"r²SCAN": 0.9, "PBEsol": 0.7, "RPBE": 2.2, "spread": 1.5}, "400 °C": {"r²SCAN": 2.8, "PBEsol": 2.6, "RPBE": 3.9, "spread": 1.3}}}, "log10 of the defect's own diffusion coefficient at 300 °C, in cm²/s": {"r²SCAN": -14.5, "PBEsol": -14.7, "RPBE": -12.9}, "limiting saddle, in r²SCAN": {"moving atoms": [{"element": "Ni", "off the straight line": 0.16, "neighbours": {"Si": "1 at 2.16, 1 at 2.18, 1 at 2.34, 1 at 2.57", "Ni": "1 at 2.36, 1 at 2.41, 1 at 2.55"}, "Bader charge": -0.44, "Bader volume": 12.7}], "structure": {"elements, in order": "Si49Ni94", "positions": [[3.9291, 0.9309, 0.7278], [11.0401, 2.7775, -0.8311], [11.2993, 0.91, -4.3424], [13.0567, 2.8008, -3.0016], [8.7781, 0.9385, 0.8163], [15.9228, 2.8233, -0.5895], [6.3451, 0.9966, 2.7626], [18.2905, 2.7907, -2.6791], [8.7754, 4.6001, 0.8159], [5.9345, 6.4072, -7.7926], [16.1812, 4.4997, -4.1523], [8.4482, 6.4658, -9.6852], [8.8034, 8.3501, -6.1798], [15.8274, 10.1627, -7.7475], [6.3765, 8.34, -4.2896], [8.4097, 10.1915, -2.6677], [13.827, 0.9522, 0.8653], [10.9038, 2.7708, -7.8172], [11.2767, 0.9359, 2.6676], [3.4793, 2.7761, -2.7696], [13.8158, 4.6118, -6.3034], [10.9416, 6.4459, -0.8147], [11.3089, 4.639, -4.325], [13.3351, 6.5071, -2.7288], [13.83, 4.5956, 0.7682], [10.8991, 6.4935, -7.8106], [11.3038, 4.6028, 2.6724], [3.5082, 6.4599, -2.7263], [13.7664, 8.3556, -6.2461], [10.8945, 10.1463, -0.8174], [11.2634, 8.3573, -4.3207], [13.3553, 10.1602, -2.7308], [3.9026, 8.3003, -6.2411], [10.9897, 10.1873, -7.8225], [1.4063, 8.2898, -4.3225], [13.2589, 10.0743, -9.8166], [8.8811, 0.904, -6.1925], [5.9002, 2.7768, -0.7438], [6.3914, 0.9196, -4.2419], [8.4255, 2.773, -2.6768], [8.8954, 4.6464, -6.2006], [5.936, 6.466, -0.7801], [6.3928, 4.6247, -4.2301], [8.4398, 6.4722, -2.6664], [8.8172, 8.2832, 0.8288], [5.93, 10.153, -7.7918], [16.235, 8.285, -4.2734], [8.4518, 10.1638, -9.6768], [14.608, 1.1305, -1.8713], [10.0687, 2.7745, -5.5773], [12.1897, 0.8923, -2.0573], [12.4853, 2.7572, -5.154], [13.849, 0.8573, -3.9889], [10.7049, 2.7653, -3.1069], [1.6197, 0.8978, 0.3832], [13.4016, 2.7236, -0.5537], [9.644, 0.906, 5.5598], [5.1366, 2.7619, 1.6632], [16.9629, 0.9546, -1.9775], [7.6286, 2.7749, 2.0623], [8.9844, 0.9467, 3.1125], [6.4816, 0.9335, 0.4549], [8.3023, 2.771, -7.413], [9.6791, 4.6369, -8.4507], [14.9785, 6.5073, -5.5405], [17.1004, 4.6644, -1.9394], [17.4422, 6.4011, -4.8998], [9.0286, 4.6031, 3.0995], [15.6087, 6.4117, -3.0515], [6.4701, 4.6036, 0.4998], [8.2529, 6.502, -7.4023], [9.645, 8.2875, -1.4169], [5.1198, 10.1458, -5.5448], [7.1839, 8.3371, -2.0464], [7.5851, 10.2045, -4.9212], [9.0042, 8.3464, -3.8943], [5.7343, 10.2238, -3.0431], [6.5361, 8.3079, -6.5855], [18.1026, 10.145, -7.3971], [4.7317, 0.9155, -1.471], [10.0891, 2.7715, 1.3765], [2.2491, 0.9221, -2.0845], [12.563, 2.7641, 1.9818], [13.9611, 0.9189, 3.1113], [10.703, 2.768, 3.9016], [11.5725, 0.9377, 0.3968], [3.3303, 2.7699, -0.4989], [14.9631, 3.6313, -2.3499], [10.0632, 6.5077, -5.5652], [12.1535, 4.6639, -2.0547], [12.4893, 6.5567, -5.022], [13.7755, 4.7372, -4.0618], [10.7015, 6.4807, -3.0977], [11.5017, 4.6454, -6.6095], [13.2287, 6.4382, -0.4336], [4.7306, 4.6263, -1.4929], [10.0644, 6.4289, 1.4236], [2.2575, 4.6178, -2.0782], [2.6687, 6.4661, -4.9708], [4.0888, 4.6216, -3.9438], [10.6996, 6.4448, -10.1097], [11.5761, 4.6114, 0.4011], [13.191, 6.4863, -7.4528], [4.7244, 8.2752, -8.4836], [10.0667, 10.2059, -5.6028], [12.0995, 8.3415, -2.0813], [12.5429, 10.1817, -4.9929], [13.9567, 8.3325, -3.9522], [10.6759, 10.1949, -3.1081], [11.5039, 8.3481, -6.602], [3.3219, 10.151, -7.4614], [14.5903, 8.3382, -8.4848], [10.0635, 10.1322, -12.575], [12.1069, 8.2718, -9.0795], [2.6355, 10.1121, -5.0317], [4.1102, 8.2844, -3.9621], [10.7264, 10.1652, -10.1055], [11.4852, 8.2961, 0.4066], [13.3468, 10.2834, -7.4954], [9.6769, 0.94, -1.3897], [15.0394, 2.7873, 1.5046], [7.1982, 0.9092, -2.0139], [7.6345, 2.7754, -4.924], [9.0316, 0.9174, -3.8937], [5.7905, 2.7703, -3.044], [16.4869, 0.903, 0.5049], [8.1711, 2.7666, -0.4173], [9.6639, 4.5897, -1.3889], [5.1462, 6.45, -5.5688], [7.1936, 4.6305, -1.9961], [7.6225, 6.4944, -4.9079], [9.0344, 4.6276, -3.8941], [5.7861, 6.4826, -3.0734], [6.6451, 4.6737, -6.4857], [8.2003, 6.4472, -0.3897], [9.6586, 8.363, -8.4222], [15.0237, 10.1739, -5.5434], [7.1918, 8.3066, -9.0551], [17.4812, 10.1461, -4.9098], [9.014, 8.2999, -10.9089], [5.7774, 10.1499, -10.0749], [16.4209, 8.2941, -6.5641], [8.1921, 10.1847, -7.4081]]}}}, "along b": {"the hops in one period of r²SCAN's route, each in some orientation and sense": [14, 10, 13, 13, 10, 14, 4, 4], "limiting hop": {"r²SCAN": 14, "PBEsol": 15, "RPBE": 14}, "migration barrier, eV": {"r²SCAN": 1.33, "PBEsol": 1.41, "RPBE": 1.11, "spread": "0.29 eV, or 23% of their mean size"}, "form 1 isn't on this route, whose barrier from its own lowest form is, in eV": {"r²SCAN": 0.95, "PBEsol": 1.01, "RPBE": 0.79}, "activation energy, with its formation, eV": {"r²SCAN": 4.4, "PBEsol": 4.36, "RPBE": 3.91, "spread": "0.49 eV, or 12% of their mean size"}, "r²SCAN migration volume": 5.5, "rates": {"r²SCAN unstable mode, i THz": 2.8, "r²SCAN Vineyard prefactor from form 1, in the fixed cell, THz": 0.66, "prefactor with thermal expansion, as used, THz": 17.0, "prefactor in a method with another limiting hop or lowest form, from r²SCAN's vibrations of those, with thermal expansion, as used, THz": {"PBEsol": 28.0}, "log10 of the passages over one such saddle each way, per second, over the number of defects in the lowest form": {"100 °C": {"r²SCAN": -4.7, "PBEsol": -5.5, "RPBE": -1.8, "spread": 3.7}, "300 °C": {"r²SCAN": 1.6, "PBEsol": 1.1, "RPBE": 3.4, "spread": 2.3}, "400 °C": {"r²SCAN": 3.3, "PBEsol": 2.9, "RPBE": 4.9, "spread": 2.0}}}, "log10 of the defect's own diffusion coefficient at 300 °C, in cm²/s": {"r²SCAN": -13.9, "PBEsol": -14.0, "RPBE": -12.1}, "limiting saddle, in r²SCAN": {"moving atoms": [{"element": "Ni", "off the straight line": 0.23, "neighbours": {"Si": "2 at 2.19, 1 at 2.23", "Ni": "1 at 2.50, 1 at 2.65, 1 at 2.70, 1 at 2.72"}, "Bader charge": -0.36, "Bader volume": 12.8}], "structure": {"elements, in order": "Si49Ni94", "positions": [[3.8716, 0.8794, 0.6998], [10.9563, 2.7838, -0.8311], [11.143, 0.9785, -4.3724], [13.2705, 2.83, -2.4755], [8.8395, 0.9358, 0.7948], [15.7993, 2.7784, -0.8194], [6.6401, 0.9653, 2.6834], [18.3674, 2.7948, -2.6819], [8.8054, 4.6181, 0.8304], [5.9566, 6.4577, -7.8145], [15.8365, 4.6135, -4.2962], [8.4496, 6.445, -9.7103], [8.8388, 8.3297, -6.2241], [15.8437, 10.1738, -7.8365], [6.3333, 8.3393, -4.3198], [8.4687, 10.1892, -2.705], [13.7996, 0.9031, 0.8471], [10.932, 2.7853, -7.7903], [11.3146, 0.9176, 2.6895], [3.5041, 2.7668, -2.6711], [13.9365, 4.6678, -6.263], [10.9007, 6.4537, -0.82], [11.0599, 4.6965, -4.3425], [13.4452, 6.4147, -2.7536], [13.8034, 4.649, 0.8098], [10.9168, 6.4509, -7.81], [11.3679, 4.6225, 2.7], [3.5046, 6.4677, -2.699], [13.7195, 8.3202, -6.1792], [10.8727, 10.149, -0.8222], [11.3069, 8.2964, -4.3205], [13.366, 10.1391, -2.6985], [3.8896, 8.3106, -6.2083], [10.8897, 10.1763, -7.8312], [1.4832, 8.3526, -4.3257], [13.359, 10.0583, -9.6073], [8.8386, 0.9276, -6.2125], [5.9397, 2.7688, -0.7894], [6.3647, 0.9163, -4.3116], [8.424, 2.7727, -2.6653], [8.8001, 4.6206, -6.1883], [5.9758, 6.4747, -0.8036], [6.3675, 4.625, -4.3041], [8.3441, 6.5011, -2.6886], [8.8391, 8.302, 0.8075], [5.996, 10.1509, -7.8259], [16.2779, 8.3099, -4.3216], [8.4295, 10.1505, -9.7231], [14.0615, 0.9629, -3.8789], [14.5618, 0.9053, -1.4958], [10.0753, 2.7863, -5.5691], [12.1545, 0.8746, -2.232], [13.0397, 3.7727, -4.4326], [10.7245, 2.7998, -3.1163], [1.5965, 0.9102, 0.399], [13.2293, 2.7716, -0.2994], [9.6668, 0.9392, 5.5596], [5.1082, 2.6139, 1.488], [17.076, 0.9454, -2.0428], [7.5841, 2.9572, 2.1481], [9.0327, 0.9523, 3.0807], [15.4967, 2.7037, -3.1074], [6.5614, 0.9045, 0.4018], [8.2163, 2.7781, -7.4243], [9.6621, 4.6136, -8.4131], [15.0297, 6.5443, -5.5491], [17.0259, 4.5773, -2.1556], [17.4665, 6.3773, -4.9089], [9.1477, 4.6323, 3.1033], [15.6804, 6.4991, -3.0726], [6.4902, 4.6198, 0.4545], [8.2317, 6.4556, -7.4376], [9.6358, 8.3103, -1.4533], [5.1457, 10.1462, -5.5969], [7.1654, 8.3901, -2.0957], [7.6283, 10.1314, -4.9632], [9.0166, 8.3319, -3.9349], [5.7335, 10.2677, -3.1476], [6.5761, 8.3028, -6.6054], [18.1249, 10.1726, -7.43], [4.7307, 0.9011, -1.4583], [10.0909, 2.767, 1.4341], [2.2755, 0.9059, -2.0367], [12.5566, 2.7538, 2.0846], [13.9579, 0.9133, 3.1134], [10.7653, 2.766, 3.9321], [11.5214, 0.9327, 0.3834], [3.3362, 2.7858, -0.3568], [14.5535, 4.6293, -1.536], [10.0612, 6.4759, -5.5962], [12.0785, 4.7241, -2.1497], [12.5579, 6.4077, -4.8957], [10.5913, 6.5167, -3.0855], [11.5865, 4.6218, -6.548], [13.1876, 6.4664, -0.4446], [4.7272, 4.627, -1.4802], [10.0866, 6.4586, 1.4305], [2.2695, 4.622, -2.0226], [2.6867, 6.4811, -4.9714], [4.0834, 4.6178, -3.9147], [10.7375, 6.4747, -10.1072], [11.5228, 4.6172, 0.4025], [13.1849, 6.4834, -7.4092], [4.7372, 8.3233, -8.4573], [10.0901, 10.1921, -5.5725], [12.1273, 8.2718, -2.0788], [12.5527, 10.1584, -4.9374], [13.9793, 8.2988, -3.9185], [10.7341, 10.1555, -3.102], [11.4656, 8.3216, -6.5962], [3.273, 10.1176, -7.4252], [14.5881, 8.3197, -8.4301], [10.0932, 10.1415, -12.5744], [12.1, 8.2744, -9.0531], [2.7624, 10.409, -4.8305], [4.0581, 8.3286, -3.9266], [10.6835, 10.1554, -10.1133], [11.4814, 8.3033, 0.4], [13.1649, 10.1742, -7.3858], [9.6825, 0.9626, -1.4629], [15.0214, 2.778, 1.4715], [7.1877, 0.9124, -2.0533], [7.5908, 2.7685, -4.954], [8.9423, 0.9283, -3.9121], [5.7765, 2.767, -3.0771], [16.4058, 0.9233, 0.4036], [8.2063, 2.7709, -0.3812], [9.639, 4.597, -1.4248], [5.146, 6.4844, -5.5633], [7.1676, 4.6184, -2.0141], [7.5911, 6.4918, -4.9693], [8.8886, 4.6322, -3.8869], [5.78, 6.4828, -3.0921], [6.533, 4.6191, -6.615], [8.2369, 6.4623, -0.4005], [9.6582, 8.3032, -8.4574], [15.0237, 10.1428, -5.5711], [7.2118, 8.3211, -9.059], [17.4811, 10.1618, -4.9647], [9.0375, 8.291, -10.9393], [5.7814, 10.1519, -10.1052], [16.459, 8.3329, -6.6148], [8.2721, 10.182, -7.4417]]}}}, "along c": {"the hops in one period of r²SCAN's route, each in some orientation and sense": [22, 2, 8, 15, 11, 12, 20, 1, 5, 21, 6, 22, 2, 8, 15, 11, 12, 20, 1, 5, 21, 6], "limiting hop": {"r²SCAN": 22, "PBEsol": 22, "RPBE": 22}, "migration barrier, eV": {"r²SCAN": 1.45, "PBEsol": 1.52, "RPBE": 1.25, "spread": "0.27 eV, or 19% of their mean size"}, "form 1 isn't on this route, whose barrier from its own lowest form is, in eV": {"r²SCAN": 1.34, "PBEsol": 1.41, "RPBE": 1.14}, "activation energy, with its formation, eV": {"r²SCAN": 4.52, "PBEsol": 4.47, "RPBE": 4.05, "spread": "0.48 eV, or 11% of their mean size"}, "r²SCAN migration volume": 4.4, "rates": {"r²SCAN unstable mode, i THz": 2.7, "r²SCAN Vineyard prefactor from form 1, in the fixed cell, THz": 2.1, "prefactor with thermal expansion, as used, THz": 28.0, "log10 of the passages over one such saddle each way, per second, over the number of defects in the lowest form": {"100 °C": {"r²SCAN": -6.2, "PBEsol": -7.0, "RPBE": -3.4, "spread": 3.6}, "300 °C": {"r²SCAN": 0.7, "PBEsol": 0.1, "RPBE": 2.5, "spread": 2.4}, "400 °C": {"r²SCAN": 2.6, "PBEsol": 2.1, "RPBE": 4.1, "spread": 2.0}}}, "log10 of the defect's own diffusion coefficient at 300 °C, in cm²/s": {"r²SCAN": -14.6, "PBEsol": -15.0, "RPBE": -12.8}, "limiting saddle, in r²SCAN": {"moving atoms": [{"element": "Ni", "off the straight line": 0.2, "neighbours": {"Si": "2 at 2.18, 1 at 2.21, 1 at 2.32", "Ni": "1 at 2.43, 1 at 2.68, 1 at 2.73"}, "Bader charge": -0.55, "Bader volume": 12.9}], "structure": {"elements, in order": "Si49Ni94", "positions": [[3.9665, 0.9683, 0.6061], [11.0394, 2.7705, -0.8448], [11.1543, 0.9249, -4.3783], [13.0849, 2.9437, -2.82], [8.7794, 0.9444, 0.8045], [15.8553, 2.7225, -0.6908], [6.5709, 1.0229, 2.8659], [18.3208, 2.76, -2.6822], [8.7897, 4.6089, 0.8051], [5.9306, 6.4553, -7.8033], [16.1816, 4.523, -4.1808], [8.4173, 6.4627, -9.6976], [8.8072, 8.3457, -6.1937], [15.7999, 10.2305, -7.7812], [6.3439, 8.3607, -4.2737], [8.4589, 10.1824, -2.6735], [13.8486, 0.9149, 0.8036], [10.8854, 2.7871, -7.8237], [11.3246, 0.9321, 2.6546], [3.4867, 2.7806, -2.7782], [13.8287, 4.5659, -6.2268], [10.8962, 6.4698, -0.8014], [11.2959, 4.6472, -4.331], [13.4205, 6.5121, -2.6997], [13.834, 4.5906, 0.7382], [10.8995, 6.4732, -7.8125], [11.2988, 4.6049, 2.6624], [3.5316, 6.441, -2.704], [13.7619, 8.3074, -6.2037], [10.9078, 10.152, -0.8135], [11.2482, 8.3387, -4.3196], [13.359, 10.1609, -2.719], [3.9075, 8.3168, -6.2081], [10.9491, 10.1806, -7.8256], [1.4276, 8.2964, -4.3122], [13.2758, 10.0088, -9.6255], [8.8933, 0.9189, -6.2074], [5.8991, 2.7705, -0.7602], [6.384, 0.9207, -4.2306], [8.42, 2.7851, -2.6817], [8.8038, 4.6456, -6.19], [5.9452, 6.4614, -0.7759], [6.3911, 4.6301, -4.2852], [8.3949, 6.4825, -2.6858], [8.8025, 8.2964, 0.8289], [5.9431, 10.1867, -7.7806], [16.2634, 8.2979, -4.2985], [8.4409, 10.1587, -9.6759], [13.8474, 0.7957, -4.0337], [14.995, 1.9174, -2.5614], [10.0716, 2.8096, -5.5856], [12.2202, 0.8824, -2.1755], [12.5186, 2.7191, -5.0537], [10.7176, 2.7771, -3.1143], [1.6283, 0.9192, 0.3801], [13.3557, 2.6908, -0.5238], [9.6785, 0.9143, 5.5618], [5.1397, 2.672, 1.8731], [17.099, 0.8918, -1.8975], [7.6649, 2.8319, 2.0476], [9.0366, 0.9415, 3.0937], [6.4666, 0.9592, 0.4929], [8.2664, 2.7779, -7.4188], [9.6581, 4.6387, -8.4319], [14.9939, 6.4763, -5.5414], [17.0853, 4.6054, -2.0373], [17.46, 6.4112, -4.9398], [9.0421, 4.6069, 3.102], [15.6796, 6.4488, -3.0769], [6.4623, 4.5808, 0.4841], [8.2214, 6.494, -7.4147], [9.6454, 8.3178, -1.4269], [5.0944, 10.1919, -5.5148], [7.1804, 8.3596, -2.0557], [7.5832, 10.1916, -4.9134], [8.9919, 8.3402, -3.9111], [5.6839, 10.2704, -3.0516], [6.5205, 8.3288, -6.5703], [18.1115, 10.1534, -7.3964], [4.7372, 0.9334, -1.5266], [10.1073, 2.7584, 1.3624], [2.263, 0.9277, -2.0778], [12.569, 2.7778, 1.9694], [13.9416, 0.9156, 3.0755], [10.7268, 2.7662, 3.8892], [11.594, 0.927, 0.3668], [3.2925, 2.8007, -0.4947], [14.6311, 4.5523, -1.5531], [10.06, 6.483, -5.5812], [12.0841, 4.772, -2.0664], [12.5078, 6.5347, -4.9534], [13.885, 4.6949, -3.9725], [10.6413, 6.5047, -3.0974], [11.5249, 4.6398, -6.6018], [13.2031, 6.4646, -0.4185], [4.7225, 4.6186, -1.4711], [10.0677, 6.4497, 1.4218], [2.2499, 4.6203, -2.091], [2.6686, 6.4569, -4.9601], [4.1061, 4.6198, -3.9617], [10.6712, 6.435, -10.1129], [11.5571, 4.6137, 0.3974], [13.191, 6.4519, -7.4175], [4.7259, 8.3222, -8.4592], [10.0726, 10.2127, -5.5954], [12.1132, 8.3143, -2.081], [12.5391, 10.149, -4.9537], [13.9938, 8.3296, -3.9333], [10.7133, 10.186, -3.103], [11.4846, 8.3263, -6.5892], [3.317, 10.1534, -7.4401], [14.5872, 8.343, -8.4512], [10.0782, 10.1365, -12.5767], [12.0797, 8.2041, -9.067], [2.6664, 10.206, -4.9366], [4.0733, 8.2942, -3.9246], [10.7163, 10.1615, -10.1], [11.5019, 8.3093, 0.4167], [13.2207, 10.1731, -7.3911], [9.6873, 0.9505, -1.4147], [15.035, 2.7505, 1.484], [7.1923, 0.9149, -1.9977], [7.6219, 2.7907, -4.9428], [8.9523, 0.9234, -3.8897], [5.7952, 2.7881, -3.0653], [16.4897, 0.8994, 0.5284], [8.1713, 2.7701, -0.4216], [9.6597, 4.5788, -1.4058], [5.137, 6.4708, -5.5436], [7.1874, 4.6354, -2.006], [7.5979, 6.4928, -4.9425], [9.0206, 4.6367, -3.899], [5.7976, 6.4802, -3.0708], [6.5384, 4.6319, -6.5899], [8.2213, 6.4608, -0.4073], [9.6495, 8.3459, -8.4267], [15.0204, 10.1622, -5.5565], [7.1904, 8.3172, -9.0372], [17.4833, 10.1421, -4.9168], [9.0214, 8.3004, -10.9085], [5.7813, 10.1514, -10.0775], [16.4062, 8.3181, -6.5931], [8.2066, 10.1903, -7.4036]]}}}}, "for reference, copper's vacancy, calculated alike": {"migration barrier, eV": {"r²SCAN": 0.81, "PBEsol": 0.82, "RPBE": 0.69}, "activation energy, with its formation, eV": {"r²SCAN": 1.96, "PBEsol": 2.07, "RPBE": 1.68}}, "run_times": ["r²SCAN relaxation of the crystal, and its stresses in each functional, in our DFT code (12 atoms): 153 s on 16 vCPUs (AMD EPYC).", "r²SCAN relaxation in our DFT code, 23 runs (143 to 144 atoms): 8 to 16 s each on one H200.", "r²SCAN single point, with a search for lower electronic states, in our DFT code (144 atoms): 531 s on 16 vCPUs (AMD EPYC).", "PBEsol single point, with a search for lower electronic states, in our DFT code, 46 runs (143 to 144 atoms): 17 to 28 s each on one H200.", "RPBE single point, with a search for lower electronic states, in our DFT code, 46 runs (143 to 144 atoms): 17 to 29 s each on one H200.", "r²SCAN vibrations in our DFT code, 7 runs (143 to 144 atoms): 29 to 1,531 s each on one H200.", "search for forms and paths on a learned potential (143 atoms): 10,188 s on 16 vCPUs (AMD EPYC).", "r²SCAN single points on proposed structures in our DFT code, 11 runs (143 atoms): 10 to 21 s each on one H200.", "r²SCAN climbing-image elastic band in our DFT code, 23 runs (143 atoms): 25 to 39 s each on one H200.", "r²SCAN single point, with a search for lower electronic states, in our DFT code, 45 runs (143 atoms): 27 to 41 s each on one H200."]}